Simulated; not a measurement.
{"material": "C2/m Ga₂O₃(100) on I-42d ZnSnAs₂(100)", "family": "junctions of semiconductors and insulators", "design": {"substrate": "ZnSnAs2", "film": "Ga2O3", "fit": 1}, "method": "One abrupt interface between two stoichiometric slabs in vacuum, at 0 K, with the film strained to the substrate. Indices are on the axes of each space group's standard setting. Each crystal was relaxed beforehand in r²SCAN+rVV10 in VASP. The learned potential PET-MAD ranked its faces and endings, and with D3 chose the arrangement, and but for magnetic metals and some other magnets set the film's thinning and inner displacements and each slab's far face, which DFT holds as they are. r²SCAN+rVV10 in our DFT code (PAW, 480 eV, dipole correction) relaxed up to 6 Å on each side of the interface, and the same atoms of each slab alone, for up to three pairs of endings. The values are those of the pair with the highest work of separation less the cost of its two cuts, which is the potential's less what the bare slabs gain in DFT. Band edges are those of the unstrained bulk crystals in HSE06, plus any spin–orbit shift from r²SCAN in VASP, lined up by the atoms' potentials in each slab's middle, and followed to the interface along any field there.", "check_against_measurements": {"summary": "The valence offsets were compared with published measurements on 103 pairs, whatever face was measured, and the conduction offsets on 40, many of them derived from measured gaps. They were 0.91 and 0.93 eV off (root mean square). Half of the valence offsets were within 0.38 eV, but 19 missed by over 1 eV, and the worst by 3.9 eV. Sorted afterwards, those with a face that is said to be made neutral by a partly filled plane, or with a warning of a field, did no better than predicting no change, and those with a gap of over 6 eV were about 1.2 eV off. The work and the dipole are unchecked. About a fifth of the library was added after this comparison: most of its magnets, ordered alloys and semimetals, every crystal of over 24 atoms, and those with Pr, Nd or a noble gas.", "properties": {"valence offset": {"bar": "missed, with a mean error in a change of 0.92 eV, against a bar of 0.35 and 1.76 for predicting no change", "least_change_taken_as_resolved": "0.95 eV"}, "conduction offset": {"bar": "missed, with a mean error in a change of 0.70 eV, against a bar of 0.35 and 1.42 for predicting no change", "least_change_taken_as_resolved": "0.95 eV"}}}, "warnings": ["Nothing tests how far the two crystals would react in time, or whether this interface could be grown. Other faces, endings or oxygen contents can give very different values."], "caution": "Some of these results are doubtful; see the notes after them.", "substrate": {"formula": "ZnSnAs2", "space_group": "I-42d", "lattice_lengths_A": [5.851, 5.851, 11.709], "face": "(100)", "cells_in_the_ending": 1, "outer_planes_before_relaxing": "ZnSn, As₄ at 1.5 Å, Zn₂Sn₂ at 2.9 Å (the cut goes through a plane of Zn₂Sn₂, and leaves it partly filled, with ZnSn)", "on_the_relaxed_bare_face": "each element's outermost atom lies at a depth of 0.0 Å for Sn, 1.5 Å for Zn and 1.6 Å for As", "hse06_gap_eV": 0.64, "r2scan_rvv10_gap_without_spin_orbit_coupling_eV": 0.35, "spin_orbit_coupling_included": true, "bare_ionisation_energy_eV": 4.39, "bare_electron_affinity_eV": 3.75}, "film": {"formula": "Ga2O3", "space_group": "C2/m", "lattice_lengths_A": [12.235, 3.04, 5.807], "face": "(100)", "cells_in_the_ending": 1, "outer_planes_before_relaxing": "GaO₂, Ga at 1.0 Å, O₂ at 2.1 Å", "on_the_relaxed_bare_face": "each element's outermost atom lies at a depth of 0.0 Å for O and 0.3 Å for Ga", "note": "The lattice lengths are the unstrained crystal's, and the bare levels the strained film's.", "hse06_gap_eV": 4.17, "r2scan_rvv10_gap_without_spin_orbit_coupling_eV": 2.97, "spin_orbit_coupling_included": true, "bare_ionisation_energy_eV": 8.23, "bare_electron_affinity_eV": 4.06}, "fit": "4 cells of Ga₂O₃(100) on 1 of ZnSnAs₂(100), with [001] along [010], in 68.5 Å² and 224 atoms; the film is strained by +0.8% and −3.7% in the plane and +1.7% along its normal", "values": {"valence_offset_eV": -3.49, "conduction_offset_eV": 0.03, "work_of_separation_J_per_m2": 0.49, "shortest_distance_across_A": 2.13, "interface_dipole_eV": 0.34, "alignment": "between types I and II, as the two conduction edges are nearly level"}, "standard_errors": {}, "definitions": {"valence_offset_eV": "The film's valence edge less the substrate's.", "conduction_offset_eV": "The film's conduction edge less the substrate's.", "work_of_separation_J_per_m2": "The energy to part the interface into two relaxed slabs, with the film still strained.", "shortest_distance_across_A": "The shortest distance between an atom of the substrate and one of the film.", "interface_dipole_eV": "How far joining raises the film's levels against the substrate's, from where a common vacuum level puts them."}, "search": ["the learned potential PET-MAD, with D3's dispersion, relaxed 64 placings of 2 pairs of endings, and has a work of separation of 0.55 J/m² for this one", "ZnSnAs₂ ends, before relaxing and in one cell of its face, in ZnSn, As₄ at 1.5 Å, Zn₂Sn₂ at 2.9 Å (the cut goes through a plane of Zn₂Sn₂, and leaves it partly filled, with ZnSn)", "Ga₂O₃ ends, before relaxing and in one cell of its face, in GaO₂, Ga at 1.0 Å, O₂ at 2.1 Å"], "other_endings": ["in the same DFT with ZnSnAs₂ ending in As₂, Zn₂Sn₂ at 1.6 Å, As₄ at 3.1 Å (the cut goes through a plane of As₄, and leaves it partly filled, with As₂), which ranks 0.18 J/m² behind: valence offset −2.74 eV, conduction offset +0.78 eV, dipole +0.46 eV and work of separation 0.24 J/m², with a bare ionisation energy of 5.02 eV for ZnSnAs₂ and Ga–As nearest across (its joined cell's furthest atom, of Zn, moved 1.02 Å)"], "bonding": "shortest distance across 2.13 Å (O–Zn, the film's atom first); contacts within 1.17 times their covalent radii and 0.7 Å of both atoms' shortest: O–Zn 1.5 per nm² at 2.13 Å, O–Sn 1.5 per nm² at 2.25 Å, Ga–As 1.5 per nm² at 2.72 Å", "structure": {"cell_A": [[5.851, 0.0, 0.0], [0.0, 11.709, 0.0], [0.0, 0.0, 61.44]], "symbols": "Zn Sn As As As As Zn Zn Sn Sn As As As As Zn Zn Sn Sn As As As As Zn Zn Sn Sn As As As As Zn Zn Sn Sn As As As As Zn Zn Sn Sn As As As As Zn Zn Sn Sn As As As As Zn Zn Sn Sn As As As As Zn Sn O O Ga Ga O O Ga Ga O O O O Ga Ga O O Ga Ga O O O O Ga Ga O O Ga Ga O O O O Ga Ga O O Ga Ga O O O O Ga Ga O O Ga Ga O O O O Ga Ga O O Ga Ga O O O O Ga Ga O O Ga Ga O O O O Ga Ga O O Ga Ga O O O O Ga Ga O O Ga Ga O O O O Ga Ga O O Ga Ga O O O O Ga Ga O O Ga Ga O O O O Ga Ga O O Ga Ga O O O O Ga Ga O O Ga Ga O O O O Ga Ga O O Ga Ga O O O O Ga Ga O O Ga Ga O O O O Ga Ga O O Ga Ga O O", "substrate_atoms": 64, "positions_from_the_learned_potential_A": [[5.84, 0.04, 8.62], [5.37, 6.29, 6.97], [4.2, 10.08, 8.77], [1.63, 1.67, 8.74], [0.97, 6.69, 9.14], [4.99, 4.96, 9.16], [3.01, 5.8, 10.44], [0.17, 2.83, 10.34], [2.87, 0.05, 10.37], [5.76, 8.78, 10.46], [1.5, 4.37, 11.75], [4.19, 7.33, 11.94], [4.54, 1.49, 11.84], [1.46, 10.22, 12.01], [0.0, 0.0, 13.34], [2.93, 8.78, 13.34], [0.0, 5.85, 13.34], [2.93, 2.93, 13.34], [4.39, 10.25, 14.67], [1.32, 1.46, 14.81], [1.6, 7.32, 14.81], [4.39, 4.39, 14.95], [2.93, 5.85, 16.27], [0.0, 2.93, 16.27], [2.93, 0.0, 16.27], [0.0, 8.78, 16.27], [1.46, 4.39, 17.6], [4.25, 7.32, 17.73], [4.53, 1.46, 17.73], [1.46, 10.25, 17.87], [0.0, 0.0, 19.2], [2.93, 8.78, 19.2], [0.0, 5.85, 19.2], [2.93, 2.93, 19.2], [4.39, 10.25, 20.52], [1.32, 1.46, 20.66], [1.6, 7.32, 20.66], [4.39, 4.39, 20.8], [2.93, 5.85, 22.12], [0.0, 2.93, 22.12], [2.93, 0.0, 22.12], [0.0, 8.78, 22.12], [1.46, 4.39, 23.45], [4.25, 7.32, 23.58], [4.53, 1.46, 23.58], [1.46, 10.25, 23.72], [0.0, 0.0, 25.05], [2.93, 8.78, 25.05], [0.0, 5.85, 25.05], [2.93, 2.93, 25.05], [4.41, 10.22, 26.32], [1.32, 1.47, 26.48], [1.61, 7.31, 26.49], [4.36, 4.41, 26.64], [2.9, 5.89, 28.06], [0.04, 2.97, 27.96], [2.92, 11.64, 27.92], [5.82, 8.73, 27.98], [1.09, 4.72, 29.37], [4.47, 7.12, 29.5], [4.61, 1.35, 29.44], [1.25, 10.43, 29.52], [2.87, 8.78, 30.05], [2.78, 3.04, 29.92], [4.31, 10.21, 54.47], [1.76, 10.21, 54.46], [3.04, 8.75, 54.18], [0.1, 10.21, 53.59], [0.09, 8.75, 52.47], [3.07, 8.75, 52.29], [3.03, 10.21, 51.21], [0.19, 11.68, 50.52], [1.42, 10.21, 50.37], [4.65, 10.21, 50.3], [5.85, 8.74, 48.46], [3.19, 11.69, 48.38], [4.43, 10.23, 48.29], [1.59, 8.75, 47.48], [1.55, 10.21, 46.39], [4.56, 10.22, 46.34], [4.53, 8.75, 45.25], [1.68, 10.2, 44.45], [2.92, 8.74, 44.35], [0.27, 8.76, 44.27], [1.46, 10.2, 42.42], [4.66, 10.23, 42.34], [0.05, 8.76, 42.24], [3.05, 10.21, 41.44], [3.02, 8.75, 40.35], [0.18, 8.75, 40.3], [0.14, 10.22, 39.21], [3.15, 11.67, 38.41], [4.39, 10.2, 38.31], [1.73, 10.23, 38.23], [2.93, 8.75, 36.38], [0.3, 11.69, 36.29], [1.53, 10.21, 36.21], [4.53, 8.72, 35.45], [4.49, 10.21, 34.4], [1.65, 10.22, 34.25], [1.59, 8.76, 33.17], [4.58, 10.23, 32.54], [5.82, 8.79, 32.24], [3.2, 8.79, 32.15], [4.31, 1.43, 54.47], [1.76, 1.43, 54.46], [3.04, 11.67, 54.18], [0.1, 1.43, 53.59], [0.09, 11.67, 52.47], [3.07, 11.68, 52.29], [3.03, 1.43, 51.21], [0.19, 2.89, 50.52], [1.42, 1.43, 50.37], [4.65, 1.43, 50.3], [5.85, 11.67, 48.46], [3.19, 2.91, 48.38], [4.43, 1.44, 48.29], [1.59, 11.67, 47.48], [1.55, 1.43, 46.39], [4.56, 1.44, 46.34], [4.53, 11.68, 45.25], [1.68, 1.42, 44.45], [2.92, 11.67, 44.35], [0.27, 11.69, 44.27], [1.46, 1.42, 42.42], [4.66, 1.44, 42.34], [0.05, 11.69, 42.24], [3.05, 1.43, 41.44], [3.02, 11.67, 40.35], [0.18, 11.68, 40.3], [0.14, 1.44, 39.21], [3.15, 2.89, 38.41], [4.39, 1.42, 38.31], [1.73, 1.45, 38.23], [2.93, 11.69, 36.37], [0.3, 2.9, 36.29], [1.54, 1.43, 36.22], [4.53, 11.7, 35.45], [4.48, 1.45, 34.34], [1.65, 1.43, 34.22], [1.66, 11.67, 33.14], [4.57, 1.38, 32.41], [0.01, 11.67, 32.29], [3.28, 11.66, 32.21], [4.31, 4.36, 54.47], [1.76, 4.36, 54.46], [3.04, 2.89, 54.18], [0.1, 4.35, 53.59], [0.09, 2.89, 52.47], [3.07, 2.89, 52.29], [3.03, 4.36, 51.21], [0.19, 5.82, 50.52], [1.42, 4.36, 50.37], [4.65, 4.36, 50.3], [5.85, 2.88, 48.46], [3.19, 5.84, 48.38], [4.43, 4.37, 48.29], [1.59, 2.89, 47.48], [1.55, 4.36, 46.39], [4.56, 4.36, 46.34], [4.53, 2.9, 45.25], [1.68, 4.35, 44.45], [2.92, 2.88, 44.35], [0.27, 2.91, 44.27], [1.46, 4.35, 42.42], [4.66, 4.37, 42.34], [0.05, 2.91, 42.24], [3.05, 4.36, 41.44], [3.02, 2.89, 40.35], [0.18, 2.9, 40.3], [0.14, 4.36, 39.21], [3.15, 5.81, 38.41], [4.39, 4.35, 38.31], [1.73, 4.37, 38.23], [2.92, 2.9, 36.38], [0.3, 5.83, 36.28], [1.53, 4.37, 36.21], [4.53, 2.88, 35.48], [4.47, 4.35, 34.4], [1.65, 4.36, 34.24], [1.54, 2.9, 33.18], [4.62, 4.42, 32.55], [5.76, 2.91, 32.24], [3.13, 2.92, 32.09], [4.31, 7.28, 54.47], [1.76, 7.28, 54.46], [3.04, 5.82, 54.18], [0.1, 7.28, 53.59], [0.09, 5.82, 52.47], [3.07, 5.82, 52.29], [3.03, 7.28, 51.21], [0.19, 8.75, 50.52], [1.42, 7.28, 50.37], [4.65, 7.29, 50.3], [5.85, 5.81, 48.46], [3.19, 8.76, 48.38], [4.43, 7.3, 48.29], [1.59, 5.82, 47.48], [1.55, 7.28, 46.39], [4.56, 7.29, 46.34], [4.53, 5.83, 45.25], [1.68, 7.28, 44.45], [2.92, 5.81, 44.35], [0.27, 5.84, 44.27], [1.46, 7.28, 42.42], [4.66, 7.3, 42.34], [0.05, 5.83, 42.24], [3.05, 7.28, 41.44], [3.02, 5.82, 40.35], [0.18, 5.83, 40.3], [0.14, 7.29, 39.21], [3.15, 8.74, 38.41], [4.39, 7.28, 38.31], [1.73, 7.3, 38.23], [2.93, 5.83, 36.37], [0.3, 8.75, 36.29], [1.54, 7.29, 36.21], [4.54, 5.86, 35.43], [4.5, 7.3, 34.3], [1.68, 7.29, 34.23], [1.7, 5.83, 33.14], [4.6, 7.28, 32.32], [0.04, 5.82, 32.3], [3.3, 5.78, 32.19]], "relaxed_positions_A": [[5.84, 0.04, 8.62], [5.37, 6.29, 6.97], [4.2, 10.08, 8.77], [1.63, 1.67, 8.74], [0.97, 6.69, 9.14], [4.99, 4.96, 9.16], [3.01, 5.8, 10.44], [0.17, 2.83, 10.34], [2.87, 0.05, 10.37], [5.76, 8.78, 10.46], [1.5, 4.37, 11.75], [4.19, 7.33, 11.94], [4.54, 1.49, 11.84], [1.46, 10.22, 12.01], [0.0, 0.0, 13.34], [2.93, 8.78, 13.34], [0.0, 5.85, 13.34], [2.93, 2.93, 13.34], [4.39, 10.25, 14.67], [1.32, 1.46, 14.81], [1.6, 7.32, 14.81], [4.39, 4.39, 14.95], [2.93, 5.85, 16.27], [0.0, 2.93, 16.27], [2.93, 0.0, 16.27], [0.0, 8.78, 16.27], [1.46, 4.39, 17.6], [4.25, 7.32, 17.73], [4.53, 1.46, 17.73], [1.46, 10.25, 17.87], [0.0, 0.0, 19.2], [2.93, 8.78, 19.2], [0.0, 5.85, 19.2], [2.93, 2.93, 19.2], [4.39, 10.25, 20.52], [1.32, 1.46, 20.66], [1.6, 7.32, 20.66], [4.39, 4.39, 20.8], [2.93, 5.85, 22.12], [0.0, 2.93, 22.12], [2.93, 0.0, 22.12], [0.0, 8.78, 22.12], [1.46, 4.39, 23.45], [4.25, 7.32, 23.58], [4.53, 1.46, 23.58], [1.46, 10.25, 23.72], [0.0, 0.0, 25.05], [2.93, 8.78, 25.05], [0.0, 5.85, 25.05], [2.93, 2.93, 25.05], [4.42, 10.21, 26.34], [1.34, 1.46, 26.5], [1.6, 7.32, 26.51], [4.37, 4.4, 26.65], [2.87, 5.85, 28.03], [0.08, 2.99, 27.94], [2.92, 11.64, 27.92], [5.83, 8.75, 28.0], [1.07, 4.74, 29.44], [4.41, 7.15, 29.52], [4.61, 1.37, 29.46], [1.23, 10.48, 29.55], [2.83, 8.82, 30.06], [2.79, 3.06, 29.88], [4.31, 10.2, 54.46], [1.76, 10.21, 54.44], [3.04, 8.74, 54.17], [0.1, 10.2, 53.58], [0.09, 8.74, 52.46], [3.07, 8.74, 52.27], [3.03, 10.21, 51.2], [0.19, 11.67, 50.51], [1.42, 10.21, 50.35], [4.65, 10.21, 50.29], [5.85, 8.73, 48.45], [3.19, 11.68, 48.37], [4.43, 10.22, 48.27], [1.58, 8.74, 47.47], [1.55, 10.21, 46.38], [4.56, 10.21, 46.33], [4.52, 8.75, 45.24], [1.68, 10.2, 44.44], [2.92, 8.73, 44.34], [0.27, 8.76, 44.26], [1.46, 10.2, 42.41], [4.66, 10.22, 42.32], [0.05, 8.76, 42.23], [3.05, 10.21, 41.43], [3.02, 8.74, 40.33], [0.18, 8.75, 40.29], [0.14, 10.21, 39.2], [3.15, 11.66, 38.39], [4.39, 10.2, 38.3], [1.73, 10.22, 38.21], [2.93, 8.74, 36.38], [0.29, 11.68, 36.29], [1.52, 10.21, 36.19], [4.53, 8.71, 35.42], [4.49, 10.21, 34.4], [1.64, 10.21, 34.26], [1.6, 8.76, 33.16], [4.57, 10.22, 32.53], [5.82, 8.79, 32.25], [3.2, 8.79, 32.16], [4.31, 1.42, 54.46], [1.76, 1.42, 54.44], [3.04, 11.67, 54.17], [0.1, 1.42, 53.58], [0.09, 11.67, 52.46], [3.07, 11.67, 52.27], [3.03, 1.42, 51.2], [0.19, 2.89, 50.51], [1.42, 1.42, 50.35], [4.65, 1.43, 50.29], [5.85, 11.66, 48.45], [3.19, 2.9, 48.37], [4.43, 1.44, 48.27], [1.58, 11.67, 47.47], [1.55, 1.42, 46.38], [4.56, 1.43, 46.33], [4.52, 11.68, 45.24], [1.68, 1.42, 44.44], [2.92, 11.66, 44.34], [0.27, 11.69, 44.26], [1.46, 1.42, 42.41], [4.66, 1.44, 42.32], [0.05, 11.68, 42.23], [3.05, 1.42, 41.43], [3.02, 11.67, 40.33], [0.18, 11.68, 40.29], [0.14, 1.43, 39.2], [3.15, 2.88, 38.39], [4.39, 1.42, 38.3], [1.73, 1.44, 38.21], [2.93, 11.68, 36.37], [0.3, 2.89, 36.3], [1.54, 1.43, 36.18], [4.53, 11.7, 35.42], [4.48, 1.44, 34.31], [1.65, 1.43, 34.23], [1.65, 11.66, 33.14], [4.56, 1.38, 32.34], [-0.0, 11.65, 32.31], [3.27, 11.64, 32.23], [4.31, 4.35, 54.46], [1.76, 4.35, 54.44], [3.04, 2.89, 54.17], [0.1, 4.35, 53.58], [0.09, 2.89, 52.46], [3.07, 2.89, 52.27], [3.03, 4.35, 51.2], [0.19, 5.82, 50.51], [1.42, 4.35, 50.35], [4.65, 4.35, 50.29], [5.85, 2.88, 48.45], [3.19, 5.83, 48.37], [4.43, 4.37, 48.27], [1.58, 2.89, 47.47], [1.55, 4.35, 46.38], [4.56, 4.36, 46.33], [4.52, 2.9, 45.24], [1.68, 4.34, 44.44], [2.92, 2.88, 44.34], [0.27, 2.9, 44.26], [1.46, 4.34, 42.41], [4.66, 4.37, 42.32], [0.05, 2.9, 42.23], [3.05, 4.35, 41.43], [3.02, 2.89, 40.33], [0.18, 2.9, 40.29], [0.14, 4.36, 39.2], [3.15, 5.81, 38.39], [4.39, 4.34, 38.3], [1.73, 4.37, 38.21], [2.93, 2.89, 36.38], [0.29, 5.83, 36.29], [1.53, 4.36, 36.19], [4.53, 2.87, 35.45], [4.48, 4.34, 34.4], [1.65, 4.35, 34.25], [1.56, 2.9, 33.16], [4.6, 4.4, 32.54], [5.77, 2.91, 32.26], [3.15, 2.92, 32.1], [4.31, 7.28, 54.46], [1.76, 7.28, 54.44], [3.04, 5.81, 54.17], [0.1, 7.28, 53.58], [0.09, 5.81, 52.46], [3.07, 5.82, 52.27], [3.03, 7.28, 51.2], [0.19, 8.74, 50.51], [1.42, 7.28, 50.35], [4.65, 7.28, 50.29], [5.85, 5.81, 48.45], [3.19, 8.76, 48.37], [4.43, 7.29, 48.27], [1.58, 5.81, 47.47], [1.55, 7.28, 46.38], [4.56, 7.29, 46.33], [4.52, 5.82, 45.24], [1.68, 7.27, 44.44], [2.92, 5.81, 44.34], [0.27, 5.83, 44.26], [1.46, 7.27, 42.41], [4.66, 7.29, 42.32], [0.05, 5.83, 42.23], [3.05, 7.28, 41.43], [3.02, 5.81, 40.33], [0.18, 5.82, 40.29], [0.14, 7.29, 39.2], [3.15, 8.73, 38.39], [4.39, 7.27, 38.3], [1.73, 7.29, 38.21], [2.93, 5.83, 36.37], [0.29, 8.74, 36.3], [1.54, 7.29, 36.18], [4.54, 5.86, 35.4], [4.5, 7.3, 34.28], [1.67, 7.29, 34.23], [1.69, 5.82, 33.13], [4.61, 7.26, 32.23], [0.03, 5.8, 32.32], [3.3, 5.77, 32.21]], "largest_force_eV_per_A": 0.065}, "notes_on_the_results": {"known_limit": "Our DFT code often warns that a k-mesh, which is shifted off Γ, lacks the crystal's symmetry. For 107 bulk crystals with that warning, the HSE06 gaps were within 0.1 eV of VASP's. Its effect on the slabs is untested. ", "warnings": ["ZnSnAs₂'s bare levels, and so the dipole, are those of its partly filled plane, and may be far from a real surface's. So may the line-up, where the crystals hardly bond."]}, "run_times": ["structure search with the learned potential PET-MAD and D3 (224 atoms): 698 s on 16 vCPUs (AMD EPYC).", "r²SCAN+rVV10 potentials and edges of a bulk crystal in our DFT code, 2 runs (8 to 10 atoms): 6 s each on 16 vCPUs (AMD EPYC).", "HSE06 band edges of a bulk crystal in our DFT code, 2 runs (8 to 10 atoms): 9 to 10 s each on 16 vCPUs (AMD EPYC).", "r²SCAN+rVV10 relaxation of a slab in our DFT code, 5 runs (64 to 224 atoms): 92 to 2,097 s each on 16 vCPUs (AMD EPYC, Intel Xeon).", "r²SCAN+rVV10 single point of a slab in our DFT code, 5 runs (64 to 224 atoms): 82 to 553 s each on 16 vCPUs (AMD EPYC, Intel Xeon)."]}